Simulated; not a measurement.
{"formula": "PaUAs4", "space_group": "P4mm", "property": "orbital make-up of the electronic states", "method": {"name": "r²SCAN, with Löwdin's projections of the states", "program": "our DFT code", "known_error": "In our tests on 61 crystals, our DFT code and VASP agreed within 0.05 eV on a centre and 1 point on a share nine times in ten, but another choice of orbitals often changes a share by 10 to 60% of itself, and typically moves a centre by 0.1 eV, or by 0.3 for an early metal's d and 0.7 for a metal's p."}, "notes": ["Our DFT code projects the states on free atoms' orbitals, made orthogonal by Löwdin's method, and our own script averages over energy, so counts and shares are approximate.", "A shell's centre is the mean energy of the middle 80% of its filled states, over all its element's atoms, and its marks are the means around their 10% and 90% points. Its count includes its share of the bonds, so a formally empty shell has one too.", "Energies are from the Fermi level, and states are counted down to −12 eV, or −17 for Pa 6d, U 6d, As 4s and As 4p. A shell may have gaps between its marks, so its centre is a mean and needn't be a level. Weight in a distant band can pull a mark far out, and the centre too.", "In reality the 5f states of Pa and U are much changed by spin–orbit coupling and by correlation, which are left out, so their figures are only a rough guide.", "Densities of states are of both spins, and are converged to about 5%, except beside narrow peaks and in dips. Those at the Fermi level are averaged over about 0.1 eV, so beside a steep edge they take in its tail.", "The rest of the states lies in shells that aren't named, such as most elements' outer s, or in no orbital, as between the atoms. Most metals' empty p shells aren't projected on, so their neighbours' counts and shares take in part of that weight.", "The d shells of Pa and U are wide enough to take in part of the neighbours' states, so their weight in the filled states and at the Fermi level can be too high.", "The remaining notes are on the crystal's structure and ground state.", "Few compounds of Pa have been made, so a missing competing phase is likelier than usual.", "A partly filled 5f shell has several states in r²SCAN, and a calculation can end in one that is up to 0.1 eV per atom above the lowest, with another gap and another ranking of the magnetic orders. In our tests, r²SCAN's volumes for metals with moments on uranium ran from 4% too small to 7% too large.", "DFT can miss strong correlation in the 5f bands of protactinium and uranium, so the real states at the Fermi level may be quite different.", "r²SCAN can give a metal moments that are too large, or that the real one lacks, and can choose the wrong order."], "caution": "The crystal's structure or ground state is in some doubt; see the notes after the results.", "values": {"filled_shells": {"Pa 6d": {"electrons_per_atom": 3.0, "centre_eV": null, "lower_mark_eV": null, "upper_mark_eV": -1.5}, "Pa 5f": {"electrons_per_atom": 1.7, "centre_eV": -1.44, "lower_mark_eV": -4.0, "upper_mark_eV": -0.2}, "U 6d": {"electrons_per_atom": 2.7, "centre_eV": null, "lower_mark_eV": null, "upper_mark_eV": -1.4}, "U 5f": {"electrons_per_atom": 2.9, "centre_eV": -0.83, "lower_mark_eV": -2.4, "upper_mark_eV": -0.2}, "As 4s": {"electrons_per_atom": 1.5, "centre_eV": -10.58, "lower_mark_eV": -12.3, "upper_mark_eV": -7.2}, "As 4p": {"electrons_per_atom": 3.3, "centre_eV": -2.78, "lower_mark_eV": -5.3, "upper_mark_eV": -1.0}}, "states_at_the_fermi_level_per_eV_per_atom": 0.46, "mean_states_per_eV_per_atom_in_ranges_from_the_fermi_level": {"−1.5 to 0 eV": 0.74, "−0.3 to 0 eV": 0.52, "0 to 0.3 eV": 0.61, "0 to 1.5 eV": 1.95}, "shares_at_the_fermi_level_percent": {"Pa 5f": 34, "U 5f": 31, "As 4p": 21, "Pa 6d": 8, "U 6d": 3, "As 4s": 2, "the rest": 2}, "states_at_the_fermi_level_per_eV_per_atom_of_its_element": {"Pa 6d": 0.22, "Pa 5f": 0.95, "U 6d": 0.085, "U 5f": 0.85, "As 4s": 0.011, "As 4p": 0.15}}, "structure": {"cell": {"a": 3.996, "c": 8.258}, "sites": [["Pa", "1a", 0, 0, 0], ["U", "1b", 0.5, 0.5, 0.4397], ["As", "1a", 0, 0, 0.3544], ["As", "1b", 0.5, 0.5, 0.0783], ["As", "2c", 0.5, 0, 0.723]], "relaxed_in": "r²SCAN", "starting_structure": "a guess, made by putting other elements into another crystal's structure, and relaxing or resizing it with learned potentials"}, "ground_state": {"method": "r²SCAN", "program": "our DFT code", "energy_above_hull_meV_per_atom": 0, "magnetic_order": "antiferromagnetic", "kind_of_order_is_decided_in_this_method": false}, "notes_on_the_results": {"notes": ["Part of Pa 6d lies far down, among the s bands, which pull its lower mark down to −10.7 eV, and can pull its centre too, which comes out at −4.11 eV, so neither is given as a value.", "Part of U 6d lies far down, among the s bands, which pull its lower mark down to −10.6 eV, and can pull its centre too, which comes out at −3.86 eV, so neither is given as a value.", "Within 1.5 eV of the Fermi level the density of states, per eV and atom and averaged over about 0.1 eV, is highest (3.16) at +1.00 eV. Within 1.5 eV of the Fermi level it is lowest (0.45) at −0.80 eV.", "The remaining notes are on the crystal's structure and ground state.", "The ground state's moments on uranium are the spins alone, without the orbital moments that spin–orbit coupling brings. The real moments on uranium, and their order, may be quite different, and in many such metals they vanish.", "The magnetic order is undecided, since the lowest states are too close to rank with confidence."]}, "run_times": {"this_property": ["Our DFT code, r²SCAN single point with density of states (12 atoms, 243 k-points, 1,156-point k-mesh for the density of states, spin-polarised): 76 s on 16 vCPUs (AMD EPYC)."]}}